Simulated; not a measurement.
{"series": "Thermal ALD from Ti(C6H6)2 and Al(CH3)2Cl and then H2", "what_changes": "the film or its face", "about": "These values are gathered from the members' own records, and the series may have further members that aren't given here. A pair of members is compared in the methods that have both. The methods disagree on it if two put it in opposite orders, each by more than any stated margin, and it's otherwise too close to tell if one is within that margin. Signs are counted likewise. A percentage is null where the mean size is within the margin. Agreement between methods doesn't show that they're right.", "quantities": [{"quantity": "the lowest temperature at which one dose of the precursor by itself leaves a C atom a nm² in broken ligands, in K", "methods_and_checks": ["Our own mean-field simulations of thermal ALD on one face of the film, every 25 °C from 50 to 650 °C, with rate constants from plane-wave DFT: rev-vdW-DF2's structures and vibrations, and each functional's single points. Doses are 10 Pa of the precursor for 2 s and 100 Pa of each co-reactant for 10 s. optB88-vdW is close kin to rev-vdW-DF2, and RPBE has no dispersion, which can give a molecule a false barrier to landing. The model has only the film's own surface and buries free carbon only where a quantity says so, so it can miss the decomposition that ends a real window. It assumes that by-products never return, so that an uphill cycle can run, that a dose of Si or B limits itself, and that just one layer of a compound film can react in a cycle, and mixes freely. It also assumes that H and a co-reactant's own species don't crowd the precursor's, though in DFT's layers they do. Many windows rest on that, so a note gives rev-vdW-DF2's value with shared crowding where it differs. Each cycle has its own list of steps, whose choice can change a carbon-bearing precursor's growth hundreds of times, and decide whether there is any. A full layer can jam, since a step's products need their whole size in it, which can give a false lack of growth. Growth can be very sensitive to those sizes: making one residue 7% smaller cut one cycle's a hundredfold, and giving fragments that differ only in H their own sizes, in place of one, moved some onsets by over 200 K, in several functionals alike. Growth counts as the film's where it's near its composition, the precursor doesn't go on depositing with its residues, and no one foreign solid stays favoured, with over one atom a nm² of its foreign elements on the face, through all the doses (in unlimited growth, the precursor's) of the last cycle, or of most of the last ones where they swing. One usually is after some dose, so a real film may be impure. Growth doesn't count as self-limited where a longer dose of the precursor, or of a co-reactant with Al or Zn, was found to raise the deposit steeply, to several layers. All four functionals put every checked deposition from a halide, a carbonyl or RuO4 too far uphill, by about half of its enthalpy's mean size, so a lack of growth, or etching, may be false even where they agree. This model missed our pass mark against published processes (70% of each outcome right, and temperatures within 50 K, better than guessing their median and 75% in order). So did an earlier version, whose cases guided its changes. It ran at its own doses, on flat faces, and is fitted to no case, but wasn't built blind to any. Growth counted, self-limited or not, at any temperature that the paper tried, unless one foreign solid stayed favoured. The figures are rev-vdW-DF2's. Its new cases are too few for a pass. Of 6 processes that grew the metal, it grew it in 3, but all of those are just old cases with one more dose. In 6 that grew an oxide or a nitride, it grew no metal, but nothing else either. For 7 precursors, its temperatures of decomposition were a mean 219 K from the published ones (42% of the absolute temperature; +162 K with its sign), or 120 K (23%; +40 K) if their carbon can become graphite, against 85 K for guessing their median. Many of the published ones are only upper bounds, and one is disputed. On the old cases, which are no test of the changes, it grew the metal in 19 of the 24 that did (RPBE in 4, and rev-vdW-DF2 in 2 if every adsorbate crowds every other), and wrongly in 3 of the 11 that didn't. It was off by 78 K (16%; +58 K) in 18 lowest reported temperatures of growth, against 47 K for guessing, and by 267 K (50%; +255 K) in 8 of decomposition, or 126 K (24%; +37 K) with graphite, against 86 K. Temperatures outside 50 to 650 °C count as those ends, and without graphite 9 of the 15 precursors didn't decompose below 650 °C. Most of the processes that grew the metal burn the ligands of Ru, Rh or Ir, and none confirms the model's growth from a chloride, or of a silicide or an aluminide. The model also missed our pass mark on published processes for Co, Cu, Ni, Pt, W and four nitrides, with no silicide or aluminide among them. They were listed beforehand, but the model was then changed after runs on closely related cycles, and a few weren't calculated. In rev-vdW-DF2 it grew the metal in 13 of 15 that did (7 if every adsorbate crowds every other, and 4 in RPBE), though two of those were only a Cu precursor's own decomposition. The count stayed at 13 until more of nitrogen's steps were added, which made it 14, but that came after these results had been seen, so the gain is no test. It grew the metal in just 2 of 12 more that had been set aside as poorer tests. It grew a conducting nitride in 2 of 10 that did, and only from 450 °C. Of 28 that gave an oxide, another nitride or nothing, it wrongly grew the conductor in 11 (4 with that crowding), and nothing in 14. With O₂ or O₃ as the only co-reactant, all 12 processes of Co, Cu, Ni and W really gave oxides, but it gave the metal in 7. It was off by a mean 122 K (23% of the absolute temperature; +89 K with its sign) in 11 lowest reported temperatures of growth, most of all on the nitrides, against 79 K for guessing their median. In 11 temperatures of decomposition, many only bounds and none on Cu or Ni, it was off by 264 K (51%; +264 K), or 135 K (26%; +84 K) with graphite, against 66 K. Those figures count as 650 °C the 2 that didn't grow below that, and the 7 that didn't decompose (1 with graphite)."], "members": [{"member": "Al₃Ti(110)", "note": "None up to 923 K in RPBE. Perhaps lower in rev-vdW-DF2, r²SCAN+rVV10 and optB88-vdW. The precursor's carbon has no sink in the model's main runs, so any that stays shuts the face, and limits the growth by assumption. A lack of deposition by the precursor alone, or a window's upper end, is therefore no sign that it's stable. Only bare C atoms and chains become graphite, so any other fragments can jam the face, and delay that by over 100 K.", "rev-vdW-DF2": 323.0, "r²SCAN+rVV10": 323.0, "optB88-vdW": 323.0}, {"member": "γ-TiAl(110)", "note": "None up to 923 K in RPBE. Perhaps lower in rev-vdW-DF2, r²SCAN+rVV10 and optB88-vdW. The precursor's carbon has no sink in the model's main runs, so any that stays shuts the face, and limits the growth by assumption. A lack of deposition by the precursor alone, or a window's upper end, is therefore no sign that it's stable. In the other limit, if its carbon can also become graphite with no barrier, which may be too easy, the precursor alone first goes on depositing at 325 °C in rev-vdW-DF2. Only bare C atoms and chains become graphite, so any other fragments can jam the face, and delay that by over 100 K. Near or below the simulated amounts of C*, DFT's layers rebuild the face or react, so their saturation is unsure, and a real face may go on reacting.", "rev-vdW-DF2": 323.0, "r²SCAN+rVV10": 323.0, "optB88-vdW": 323.0}], "agreement": {"margin": 25.0, "all methods": {"on_each_member's_sign": {"agree": 2, "disagree": 0}, "on_each_pair's_order": {"agree": 0, "disagree": 0, "too_close_to_tell": 1}}, "r²SCAN+rVV10 against rev-vdW-DF2": {"on_each_member's_sign": {"agree": 2, "disagree": 0}, "on_each_pair's_order": {"agree": 0, "disagree": 0, "too_close_to_tell": 1}, "mean_difference": 0.0, "mean_absolute_difference_as_percent_of_the_mean_size": 0.0, "mean_absolute_difference_in_changes_between_members_as_percent_of_their_mean_size": null}, "optB88-vdW against rev-vdW-DF2": {"on_each_member's_sign": {"agree": 2, "disagree": 0}, "on_each_pair's_order": {"agree": 0, "disagree": 0, "too_close_to_tell": 1}, "mean_difference": 0.0, "mean_absolute_difference_as_percent_of_the_mean_size": 0.0, "mean_absolute_difference_in_changes_between_members_as_percent_of_their_mean_size": null}}}, {"quantity": "the lowest temperature at which the precursor by itself goes on depositing if its carbon can also become graphite with no barrier, in K", "methods_and_checks": ["Our own mean-field simulations of thermal ALD on one face of the film, every 25 °C from 50 to 650 °C, with rate constants from plane-wave DFT: rev-vdW-DF2's structures and vibrations, and each functional's single points. Doses are 10 Pa of the precursor for 2 s and 100 Pa of each co-reactant for 10 s. optB88-vdW is close kin to rev-vdW-DF2, and RPBE has no dispersion, which can give a molecule a false barrier to landing. The model has only the film's own surface and buries free carbon only where a quantity says so, so it can miss the decomposition that ends a real window. It assumes that by-products never return, so that an uphill cycle can run, that a dose of Si or B limits itself, and that just one layer of a compound film can react in a cycle, and mixes freely. It also assumes that H and a co-reactant's own species don't crowd the precursor's, though in DFT's layers they do. Many windows rest on that, so a note gives rev-vdW-DF2's value with shared crowding where it differs. Each cycle has its own list of steps, whose choice can change a carbon-bearing precursor's growth hundreds of times, and decide whether there is any. A full layer can jam, since a step's products need their whole size in it, which can give a false lack of growth. Growth can be very sensitive to those sizes: making one residue 7% smaller cut one cycle's a hundredfold, and giving fragments that differ only in H their own sizes, in place of one, moved some onsets by over 200 K, in several functionals alike. Growth counts as the film's where it's near its composition, the precursor doesn't go on depositing with its residues, and no one foreign solid stays favoured, with over one atom a nm² of its foreign elements on the face, through all the doses (in unlimited growth, the precursor's) of the last cycle, or of most of the last ones where they swing. One usually is after some dose, so a real film may be impure. Growth doesn't count as self-limited where a longer dose of the precursor, or of a co-reactant with Al or Zn, was found to raise the deposit steeply, to several layers. All four functionals put every checked deposition from a halide, a carbonyl or RuO4 too far uphill, by about half of its enthalpy's mean size, so a lack of growth, or etching, may be false even where they agree. This model missed our pass mark against published processes (70% of each outcome right, and temperatures within 50 K, better than guessing their median and 75% in order). So did an earlier version, whose cases guided its changes. It ran at its own doses, on flat faces, and is fitted to no case, but wasn't built blind to any. Growth counted, self-limited or not, at any temperature that the paper tried, unless one foreign solid stayed favoured. The figures are rev-vdW-DF2's. Its new cases are too few for a pass. Of 6 processes that grew the metal, it grew it in 3, but all of those are just old cases with one more dose. In 6 that grew an oxide or a nitride, it grew no metal, but nothing else either. For 7 precursors, its temperatures of decomposition were a mean 219 K from the published ones (42% of the absolute temperature; +162 K with its sign), or 120 K (23%; +40 K) if their carbon can become graphite, against 85 K for guessing their median. Many of the published ones are only upper bounds, and one is disputed. On the old cases, which are no test of the changes, it grew the metal in 19 of the 24 that did (RPBE in 4, and rev-vdW-DF2 in 2 if every adsorbate crowds every other), and wrongly in 3 of the 11 that didn't. It was off by 78 K (16%; +58 K) in 18 lowest reported temperatures of growth, against 47 K for guessing, and by 267 K (50%; +255 K) in 8 of decomposition, or 126 K (24%; +37 K) with graphite, against 86 K. Temperatures outside 50 to 650 °C count as those ends, and without graphite 9 of the 15 precursors didn't decompose below 650 °C. Most of the processes that grew the metal burn the ligands of Ru, Rh or Ir, and none confirms the model's growth from a chloride, or of a silicide or an aluminide. The model also missed our pass mark on published processes for Co, Cu, Ni, Pt, W and four nitrides, with no silicide or aluminide among them. They were listed beforehand, but the model was then changed after runs on closely related cycles, and a few weren't calculated. In rev-vdW-DF2 it grew the metal in 13 of 15 that did (7 if every adsorbate crowds every other, and 4 in RPBE), though two of those were only a Cu precursor's own decomposition. The count stayed at 13 until more of nitrogen's steps were added, which made it 14, but that came after these results had been seen, so the gain is no test. It grew the metal in just 2 of 12 more that had been set aside as poorer tests. It grew a conducting nitride in 2 of 10 that did, and only from 450 °C. Of 28 that gave an oxide, another nitride or nothing, it wrongly grew the conductor in 11 (4 with that crowding), and nothing in 14. With O₂ or O₃ as the only co-reactant, all 12 processes of Co, Cu, Ni and W really gave oxides, but it gave the metal in 7. It was off by a mean 122 K (23% of the absolute temperature; +89 K with its sign) in 11 lowest reported temperatures of growth, most of all on the nitrides, against 79 K for guessing their median. In 11 temperatures of decomposition, many only bounds and none on Cu or Ni, it was off by 264 K (51%; +264 K), or 135 K (26%; +84 K) with graphite, against 66 K. Those figures count as 650 °C the 2 that didn't grow below that, and the 7 that didn't decompose (1 with graphite)."], "members": [{"member": "Al₃Ti(110)", "note": "No temperature can be given in RPBE. The precursor's carbon has no sink in the model's main runs, so any that stays shuts the face, and limits the growth by assumption. A lack of deposition by the precursor alone, or a window's upper end, is therefore no sign that it's stable. Only bare C atoms and chains become graphite, so any other fragments can jam the face, and delay that by over 100 K."}, {"member": "γ-TiAl(110)", "note": "No temperature can be given in RPBE. The precursor's carbon has no sink in the model's main runs, so any that stays shuts the face, and limits the growth by assumption. A lack of deposition by the precursor alone, or a window's upper end, is therefore no sign that it's stable. In the other limit, if its carbon can also become graphite with no barrier, which may be too easy, the precursor alone first goes on depositing at 325 °C in rev-vdW-DF2. Only bare C atoms and chains become graphite, so any other fragments can jam the face, and delay that by over 100 K. Near or below the simulated amounts of C*, DFT's layers rebuild the face or react, so their saturation is unsure, and a real face may go on reacting.", "rev-vdW-DF2": 598.0, "optB88-vdW": 598.0}]}, {"quantity": "the width of the film's window of self-limited growth up to 400 °C, in K (25 for each temperature in it)", "methods_and_checks": ["Our own mean-field simulations of thermal ALD on one face of the film, every 25 °C from 50 to 650 °C, with rate constants from plane-wave DFT: rev-vdW-DF2's structures and vibrations, and each functional's single points. Doses are 10 Pa of the precursor for 2 s and 100 Pa of each co-reactant for 10 s. optB88-vdW is close kin to rev-vdW-DF2, and RPBE has no dispersion, which can give a molecule a false barrier to landing. The model has only the film's own surface and buries free carbon only where a quantity says so, so it can miss the decomposition that ends a real window. It assumes that by-products never return, so that an uphill cycle can run, that a dose of Si or B limits itself, and that just one layer of a compound film can react in a cycle, and mixes freely. It also assumes that H and a co-reactant's own species don't crowd the precursor's, though in DFT's layers they do. Many windows rest on that, so a note gives rev-vdW-DF2's value with shared crowding where it differs. Each cycle has its own list of steps, whose choice can change a carbon-bearing precursor's growth hundreds of times, and decide whether there is any. A full layer can jam, since a step's products need their whole size in it, which can give a false lack of growth. Growth can be very sensitive to those sizes: making one residue 7% smaller cut one cycle's a hundredfold, and giving fragments that differ only in H their own sizes, in place of one, moved some onsets by over 200 K, in several functionals alike. Growth counts as the film's where it's near its composition, the precursor doesn't go on depositing with its residues, and no one foreign solid stays favoured, with over one atom a nm² of its foreign elements on the face, through all the doses (in unlimited growth, the precursor's) of the last cycle, or of most of the last ones where they swing. One usually is after some dose, so a real film may be impure. Growth doesn't count as self-limited where a longer dose of the precursor, or of a co-reactant with Al or Zn, was found to raise the deposit steeply, to several layers. All four functionals put every checked deposition from a halide, a carbonyl or RuO4 too far uphill, by about half of its enthalpy's mean size, so a lack of growth, or etching, may be false even where they agree. This model missed our pass mark against published processes (70% of each outcome right, and temperatures within 50 K, better than guessing their median and 75% in order). So did an earlier version, whose cases guided its changes. It ran at its own doses, on flat faces, and is fitted to no case, but wasn't built blind to any. Growth counted, self-limited or not, at any temperature that the paper tried, unless one foreign solid stayed favoured. The figures are rev-vdW-DF2's. Its new cases are too few for a pass. Of 6 processes that grew the metal, it grew it in 3, but all of those are just old cases with one more dose. In 6 that grew an oxide or a nitride, it grew no metal, but nothing else either. For 7 precursors, its temperatures of decomposition were a mean 219 K from the published ones (42% of the absolute temperature; +162 K with its sign), or 120 K (23%; +40 K) if their carbon can become graphite, against 85 K for guessing their median. Many of the published ones are only upper bounds, and one is disputed. On the old cases, which are no test of the changes, it grew the metal in 19 of the 24 that did (RPBE in 4, and rev-vdW-DF2 in 2 if every adsorbate crowds every other), and wrongly in 3 of the 11 that didn't. It was off by 78 K (16%; +58 K) in 18 lowest reported temperatures of growth, against 47 K for guessing, and by 267 K (50%; +255 K) in 8 of decomposition, or 126 K (24%; +37 K) with graphite, against 86 K. Temperatures outside 50 to 650 °C count as those ends, and without graphite 9 of the 15 precursors didn't decompose below 650 °C. Most of the processes that grew the metal burn the ligands of Ru, Rh or Ir, and none confirms the model's growth from a chloride, or of a silicide or an aluminide. The model also missed our pass mark on published processes for Co, Cu, Ni, Pt, W and four nitrides, with no silicide or aluminide among them. They were listed beforehand, but the model was then changed after runs on closely related cycles, and a few weren't calculated. In rev-vdW-DF2 it grew the metal in 13 of 15 that did (7 if every adsorbate crowds every other, and 4 in RPBE), though two of those were only a Cu precursor's own decomposition. The count stayed at 13 until more of nitrogen's steps were added, which made it 14, but that came after these results had been seen, so the gain is no test. It grew the metal in just 2 of 12 more that had been set aside as poorer tests. It grew a conducting nitride in 2 of 10 that did, and only from 450 °C. Of 28 that gave an oxide, another nitride or nothing, it wrongly grew the conductor in 11 (4 with that crowding), and nothing in 14. With O₂ or O₃ as the only co-reactant, all 12 processes of Co, Cu, Ni and W really gave oxides, but it gave the metal in 7. It was off by a mean 122 K (23% of the absolute temperature; +89 K with its sign) in 11 lowest reported temperatures of growth, most of all on the nitrides, against 79 K for guessing their median. In 11 temperatures of decomposition, many only bounds and none on Cu or Ni, it was off by 264 K (51%; +264 K), or 135 K (26%; +84 K) with graphite, against 66 K. Those figures count as 650 °C the 2 that didn't grow below that, and the 7 that didn't decompose (1 with graphite)."], "members": [{"member": "Al₃Ti(110)", "note": "The precursor's carbon has no sink in the model's main runs, so any that stays shuts the face, and limits the growth by assumption. A lack of deposition by the precursor alone, or a window's upper end, is therefore no sign that it's stable. Only bare C atoms and chains become graphite, so any other fragments can jam the face, and delay that by over 100 K. ", "rev-vdW-DF2": 0.0, "r²SCAN+rVV10": 0.0, "optB88-vdW": 0.0, "RPBE": 0.0}, {"member": "γ-TiAl(110)", "note": "The precursor's carbon has no sink in the model's main runs, so any that stays shuts the face, and limits the growth by assumption. A lack of deposition by the precursor alone, or a window's upper end, is therefore no sign that it's stable. In the other limit, if its carbon can also become graphite with no barrier, which may be too easy, the precursor alone first goes on depositing at 325 °C in rev-vdW-DF2. Only bare C atoms and chains become graphite, so any other fragments can jam the face, and delay that by over 100 K. Up to 400 °C the film is etched as TiCl4 in only some functionals (200 to 250 °C in rev-vdW-DF2; 200 to 250 °C in optB88-vdW), so that may be their error. Near or below the simulated amounts of C*, DFT's layers rebuild the face or react, so their saturation is unsure, and a real face may go on reacting.", "rev-vdW-DF2": 0.0, "r²SCAN+rVV10": 0.0, "optB88-vdW": 0.0, "RPBE": 0.0}], "agreement": {"margin": 25.0, "all methods but RPBE": {"on_each_member's_sign": {"agree": 0, "disagree": 0, "too_close_to_tell": 2}, "on_each_pair's_order": {"agree": 0, "disagree": 0, "too_close_to_tell": 1}}, "all methods": {"on_each_member's_sign": {"agree": 0, "disagree": 0, "too_close_to_tell": 2}, "on_each_pair's_order": {"agree": 0, "disagree": 0, "too_close_to_tell": 1}}, "r²SCAN+rVV10 against rev-vdW-DF2": {"on_each_member's_sign": {"agree": 0, "disagree": 0, "too_close_to_tell": 2}, "on_each_pair's_order": {"agree": 0, "disagree": 0, "too_close_to_tell": 1}, "mean_difference": 0.0, "mean_absolute_difference_as_percent_of_the_mean_size": null, "mean_absolute_difference_in_changes_between_members_as_percent_of_their_mean_size": null}, "optB88-vdW against rev-vdW-DF2": {"on_each_member's_sign": {"agree": 0, "disagree": 0, "too_close_to_tell": 2}, "on_each_pair's_order": {"agree": 0, "disagree": 0, "too_close_to_tell": 1}, "mean_difference": 0.0, "mean_absolute_difference_as_percent_of_the_mean_size": null, "mean_absolute_difference_in_changes_between_members_as_percent_of_their_mean_size": null}, "RPBE against rev-vdW-DF2": {"on_each_member's_sign": {"agree": 0, "disagree": 0, "too_close_to_tell": 2}, "on_each_pair's_order": {"agree": 0, "disagree": 0, "too_close_to_tell": 1}, "mean_difference": 0.0, "mean_absolute_difference_as_percent_of_the_mean_size": null, "mean_absolute_difference_in_changes_between_members_as_percent_of_their_mean_size": null}}}]}